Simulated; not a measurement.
{"material": "P6₃/mmc Ru(0001) on I-42d CuGaS₂(103)", "family": "metals on semiconductors and insulators", "design": {"substrate": "CuGaS2", "film": "Ru", "fit": 1}, "method": "One abrupt interface between two stoichiometric slabs in vacuum, at 0 K, with the film strained to the substrate. Indices are on the axes of each space group's standard setting. Each crystal was relaxed beforehand in r²SCAN+rVV10 in VASP. The learned potential PET-MAD ranked its faces and endings, and with D3 chose the arrangement, and but for magnetic metals and some other magnets set the film's thinning and inner displacements and each slab's far face, which DFT holds as they are. r²SCAN+rVV10 in our DFT code (PAW, 480 eV, dipole correction) relaxed up to 6 Å on each side of the interface, and the same atoms of each slab alone, for up to three pairs of endings. The values are those of the pair with the highest work of separation less the cost of its two cuts, which is the potential's less what the bare slabs gain in DFT. Band edges are those of the unstrained bulk crystals in HSE06, plus any spin–orbit shift from r²SCAN in VASP, lined up by the atoms' potentials in each slab's middle, and followed to the interface along any field there.", "check_against_measurements": {"summary": "The barriers were compared with published measurements on 249 pairs, whatever face was measured and with a pair's two barriers related by its measured gap, and were 0.45 eV off for electrons and 0.53 for holes (root mean square), with the largest misses on wide gaps. Their differences between two substrates under one metal beat predicting none, though for electrons only narrowly without the gaps of over 5 eV, but those between two metals on one substrate didn't: they were 0.44 eV off against 0.38, though 70% of those measured at 0.2 eV or more had the right sign. The works were compared with those of 62 pairs, mostly from liquid drops on ceramics or glass and then raised by 28% (the median by which the solid metals' calculated surface energies exceed their liquids' measured surface tensions), and were 0.76 J/m² too high on average, most of all on nitrides, SiC and diamond, and their differences were worse than predicting none (1.04 against 0.54 J/m²). The dipole is unchecked. Where two metals' barriers were calculated to differ by 0.65 eV or more, the measured difference was typically a third of that, so a ranking of metals is the calculation's, and may not hold in real contacts. The 25 electron barriers that were calculated at 0.6 eV or less, with 1.5 eV or more for holes, were 0.5 eV too low on average. About a fifth of the library was added after this comparison: most of its magnets, ordered alloys and semimetals, every crystal of over 24 atoms, and those with Pr, Nd or a noble gas. Eleven electron barriers with those metals, seven of them Cr's, were then 0.77 eV off, or 0.43 without Cr on BN, which was 2.2 eV too low. Three more were stopped unfinished.", "properties": {"electron barrier": {"bar": "missed, with an error in a change of substrate of 0.63 eV, against a bar of 0.40 and 1.31 for predicting no change", "least_change_taken_as_resolved": "0.65 eV"}, "hole barrier": {"bar": "missed, with an error in a change of substrate of 0.80 eV, against a bar of 0.40 and 1.71 for predicting no change", "least_change_taken_as_resolved": "0.8 eV"}}, "failed": {"a barrier's change between two metals on one substrate": "an error of 0.44 eV, against a bar of 0.40 and 0.38 for predicting no change", "work of separation": "an error in a change of 1.04 J/m², against a bar of 0.45 and 0.54 for predicting no change"}}, "known_limit": "Against measurements of liquid metals on crystals with a gap, this method's works of separation did worse than predicting no change. They are those of ideal, clean faces, and can be many times the measured ones, above all on diamond, SiC and nitrides. Our DFT code often warns that a k-mesh, which is shifted off Γ, lacks the crystal's symmetry. For 107 bulk crystals with that warning, the HSE06 gaps were within 0.1 eV of VASP's. Its effect on the slabs is untested.", "warnings": ["Nothing tests how far the two crystals would react in time, or whether this interface could be grown. Other faces, endings or oxygen contents can give very different values."], "substrate": {"formula": "CuGaS2", "space_group": "I-42d", "lattice_lengths_A": [5.306, 5.306, 10.462], "face": "(103)", "cells_in_the_ending": 1, "outer_planes_before_relaxing": "S, Ga at 0.4 Å, S at 0.7 Å, Ga at 1.1 Å", "on_the_relaxed_bare_face": "each element's outermost atom lies at a depth of 0.0 Å for S, 1.0 Å for Ga and 1.9 Å for Cu", "hse06_gap_eV": 2.18, "r2scan_rvv10_gap_without_spin_orbit_coupling_eV": 1.28, "spin_orbit_coupling_included": true, "bare_ionisation_energy_eV": 6.56, "bare_electron_affinity_eV": 4.37}, "film": {"formula": "Ru", "space_group": "P6_3/mmc", "lattice_lengths_A": [2.699, 2.699, 4.267], "face": "(0001)", "cells_in_the_ending": 1, "outer_planes_before_relaxing": "Ru, Ru at 2.1 Å", "note": "The lattice lengths are the unstrained crystal's, and the bare levels the strained film's.", "bare_work_function_eV": 5.11}, "fit": "8 cells of Ru(0001) on 1 of CuGaS₂(103), with [11-20] along [010], in 50.5 Å² and 112 atoms; the film is strained by +1.8% and −1.7% in the plane and +0.2% along its normal", "values": {"electron_barrier_eV": 0.96, "hole_barrier_eV": 1.22, "work_of_separation_J_per_m2": 2.56, "shortest_distance_across_A": 2.29, "interface_dipole_eV": -0.22}, "standard_errors": {}, "definitions": {"electron_barrier_eV": "The substrate's conduction edge less the Fermi level.", "hole_barrier_eV": "The Fermi level less the substrate's valence edge.", "work_of_separation_J_per_m2": "The energy to part the interface into two relaxed slabs, with the film still strained.", "shortest_distance_across_A": "The shortest distance between an atom of the substrate and one of the film.", "interface_dipole_eV": "How far joining raises the film's levels against the substrate's, from where a common vacuum level puts them."}, "search": ["the learned potential PET-MAD, with D3's dispersion, relaxed 32 placings of 2 pairs of endings, and has a work of separation of 2.51 J/m² for this one", "CuGaS₂ ends, before relaxing and in one cell of its face, in S, Ga at 0.4 Å, S at 0.7 Å, Ga at 1.1 Å", "Ru ends, before relaxing and in one cell of its face, in Ru, Ru at 2.1 Å"], "other_endings": ["in the same DFT with CuGaS₂ ending in Cu, S at 0.4 Å, Cu at 0.7 Å, S at 1.1 Å, which ranks 0.24 J/m² behind: electron barrier 1.07 eV, hole barrier 1.11 eV, dipole +0.09 eV and work of separation 2.32 J/m², with a bare ionisation energy of 6.14 eV for CuGaS₂ and Ru–S nearest across (its joined cell's furthest atom, of Cu, moved 1.01 Å)"], "bonding": "shortest distance across 2.29 Å (Ru–S, the film's atom first); contacts within 1.17 times their covalent radii and 0.7 Å of both atoms' shortest: Ru–S 13.9 per nm² at 2.29–2.74 Å, Ru–Ga 9.9 per nm² at 2.38–2.68 Å", "structure": {"cell_A": [[5.306, 0.0, 0.0], [-2.653, 9.524, 0.0], [0.0, 0.0, 48.0]], "symbols": "Cu S Cu S Ga S Ga S Cu S Cu S Ga S Ga S Cu S Cu S Ga S Ga S Cu S Cu S Ga S Ga S Cu S Cu S Ga S Ga S Cu S Cu S Ga S Ga S Cu S Cu S Ga S Ga S Cu S Cu S Ga S Ga S Ru Ru Ru Ru Ru Ru Ru Ru Ru Ru Ru Ru Ru Ru Ru Ru Ru Ru Ru Ru Ru Ru Ru Ru Ru Ru Ru Ru Ru Ru Ru Ru Ru Ru Ru Ru Ru Ru Ru Ru Ru Ru Ru Ru Ru Ru Ru Ru", "substrate_atoms": 64, "positions_from_the_learned_potential_A": [[2.53, 0.66, 7.26], [-1.63, 8.85, 6.63], [-0.43, 7.23, 7.65], [-1.42, 5.26, 7.25], [-0.41, 3.71, 8.33], [4.03, 1.62, 8.42], [2.72, 9.22, 8.61], [1.33, 7.41, 9.04], [2.85, 5.6, 9.24], [1.33, 3.84, 9.77], [2.58, 1.97, 10.18], [1.31, 0.11, 10.52], [0.02, 7.83, 10.86], [-1.34, 6.01, 11.22], [0.0, 4.2, 11.63], [3.98, 2.36, 11.97], [-0.0, 0.53, 12.34], [1.33, 8.23, 12.7], [2.65, 6.4, 13.06], [1.33, 4.58, 13.43], [2.65, 2.75, 13.79], [1.32, 0.92, 14.16], [-0.0, 8.62, 14.52], [-1.33, 6.79, 14.88], [0.0, 4.97, 15.25], [3.98, 3.14, 15.61], [-0.0, 1.31, 15.98], [1.33, 9.01, 16.34], [2.65, 7.18, 16.71], [1.32, 5.36, 17.07], [2.65, 3.53, 17.44], [1.33, 1.7, 17.8], [-0.0, 9.4, 18.16], [-1.32, 7.57, 18.53], [-0.0, 5.75, 18.89], [3.98, 3.92, 19.26], [-0.0, 2.09, 19.62], [3.98, 0.27, 19.99], [2.65, 7.96, 20.35], [1.33, 6.13, 20.71], [2.65, 4.31, 21.08], [1.33, 2.48, 21.44], [2.65, 0.66, 21.81], [-1.33, 8.36, 22.17], [0.0, 6.53, 22.54], [3.98, 4.7, 22.9], [-0.0, 2.87, 23.26], [3.98, 1.04, 23.63], [2.61, 8.71, 23.96], [1.32, 6.89, 24.39], [2.67, 5.09, 24.75], [1.32, 3.28, 25.12], [2.6, 1.41, 25.38], [-1.32, 9.08, 25.75], [0.01, 7.25, 26.24], [-1.37, 5.47, 26.61], [0.06, 3.74, 26.99], [4.04, 1.84, 27.09], [2.46, 9.41, 27.42], [1.28, 7.59, 28.1], [3.06, 6.15, 28.65], [1.06, 4.18, 29.02], [2.86, 1.8, 28.98], [-1.43, 9.05, 29.17], [1.21, 8.95, 41.37], [2.53, 0.25, 39.32], [1.2, 8.96, 37.16], [2.53, 0.25, 35.04], [1.22, 8.93, 32.9], [2.56, 0.24, 30.87], [2.53, 6.57, 41.37], [1.21, 7.39, 39.32], [2.53, 6.58, 37.16], [1.21, 7.38, 35.05], [2.52, 6.58, 32.83], [1.19, 7.42, 30.75], [-1.45, 8.95, 41.37], [5.19, 0.25, 39.32], [-1.45, 8.96, 37.16], [5.18, 0.25, 35.06], [-1.47, 8.97, 32.94], [5.14, 0.3, 30.83], [-0.12, 6.57, 41.37], [-1.45, 7.39, 39.32], [-0.12, 6.58, 37.16], [-1.45, 7.38, 35.03], [-0.12, 6.6, 32.86], [-1.44, 7.37, 30.74], [1.21, 4.19, 41.37], [-0.12, 5.01, 39.32], [1.2, 4.2, 37.16], [-0.12, 5.03, 35.05], [1.19, 4.19, 32.91], [-0.15, 5.0, 30.83], [3.86, 4.19, 41.37], [2.53, 5.01, 39.32], [3.86, 4.2, 37.16], [2.52, 5.03, 35.04], [3.84, 4.25, 32.94], [2.53, 4.96, 30.76], [-0.12, 1.81, 41.37], [3.86, 2.63, 39.32], [-0.12, 1.82, 37.16], [3.86, 2.63, 35.06], [-0.09, 1.81, 32.94], [3.91, 2.66, 30.96], [2.53, 1.81, 41.37], [1.21, 2.63, 39.32], [2.53, 1.82, 37.16], [1.21, 2.64, 35.06], [2.53, 1.83, 32.93], [1.19, 2.64, 30.76]], "relaxed_positions_A": [[2.53, 0.66, 7.26], [-1.63, 8.85, 6.63], [-0.43, 7.23, 7.65], [-1.42, 5.26, 7.25], [-0.41, 3.71, 8.33], [4.03, 1.62, 8.42], [2.72, 9.22, 8.61], [1.33, 7.41, 9.04], [2.85, 5.6, 9.24], [1.33, 3.84, 9.77], [2.58, 1.97, 10.18], [1.31, 0.11, 10.52], [0.02, 7.83, 10.86], [-1.34, 6.01, 11.22], [0.0, 4.2, 11.63], [3.98, 2.36, 11.97], [0.0, 0.53, 12.34], [1.33, 8.23, 12.7], [2.65, 6.4, 13.06], [1.33, 4.58, 13.43], [2.65, 2.75, 13.79], [1.32, 0.92, 14.16], [0.0, 8.62, 14.52], [-1.33, 6.79, 14.88], [0.0, 4.97, 15.25], [3.98, 3.14, 15.61], [0.0, 1.31, 15.98], [1.33, 9.01, 16.34], [2.65, 7.18, 16.71], [1.32, 5.36, 17.07], [2.65, 3.53, 17.44], [1.33, 1.7, 17.8], [0.0, 9.4, 18.16], [-1.32, 7.57, 18.53], [0.0, 5.75, 18.89], [3.98, 3.92, 19.26], [0.0, 2.09, 19.62], [3.98, 0.27, 19.99], [2.65, 7.96, 20.35], [1.33, 6.13, 20.71], [2.65, 4.31, 21.08], [1.33, 2.48, 21.44], [2.65, 0.66, 21.81], [-1.33, 8.36, 22.17], [0.0, 6.53, 22.54], [3.98, 4.7, 22.9], [0.0, 2.87, 23.26], [3.98, 1.04, 23.63], [2.62, 8.72, 23.97], [1.33, 6.89, 24.37], [2.68, 5.09, 24.75], [1.33, 3.27, 25.11], [2.6, 1.4, 25.39], [-1.3, 9.06, 25.74], [0.03, 7.22, 26.24], [-1.35, 5.45, 26.62], [0.1, 3.73, 26.99], [4.06, 1.81, 27.08], [2.46, 9.37, 27.39], [1.32, 7.55, 28.09], [3.13, 6.12, 28.69], [1.0, 4.16, 29.06], [2.92, 1.78, 28.99], [-1.47, 9.08, 29.21], [1.19, 8.98, 41.41], [2.51, 0.27, 39.36], [1.18, 8.99, 37.21], [2.51, 0.26, 35.06], [1.19, 8.97, 32.93], [2.54, 0.28, 30.91], [2.51, 6.6, 41.41], [1.19, 7.41, 39.36], [2.51, 6.61, 37.21], [1.18, 7.4, 35.1], [2.51, 6.61, 32.86], [1.16, 7.44, 30.82], [-1.47, 8.98, 41.41], [5.17, 0.27, 39.36], [-1.47, 8.99, 37.21], [5.15, 0.26, 35.08], [-1.48, 8.98, 32.99], [5.12, 0.31, 30.9], [-0.14, 6.6, 41.41], [-1.47, 7.41, 39.36], [-0.14, 6.61, 37.21], [-1.48, 7.39, 35.05], [-0.15, 6.62, 32.91], [-1.47, 7.37, 30.77], [1.19, 4.22, 41.41], [-0.14, 5.03, 39.36], [1.18, 4.23, 37.21], [-0.15, 5.04, 35.07], [1.17, 4.23, 32.96], [-0.18, 5.03, 30.88], [3.84, 4.22, 41.41], [2.51, 5.03, 39.36], [3.84, 4.23, 37.21], [2.5, 5.05, 35.05], [3.83, 4.26, 32.98], [2.49, 4.99, 30.8], [-0.14, 1.84, 41.41], [3.84, 2.65, 39.36], [-0.14, 1.85, 37.21], [3.84, 2.64, 35.09], [-0.12, 1.84, 32.98], [3.87, 2.67, 30.99], [2.51, 1.84, 41.41], [1.19, 2.65, 39.36], [2.51, 1.85, 37.21], [1.18, 2.66, 35.09], [2.51, 1.86, 32.97], [1.17, 2.65, 30.82]], "largest_force_eV_per_A": 0.051}, "run_times": ["structure search with the learned potential PET-MAD and D3 (112 atoms): 157 s on 16 vCPUs (Intel Xeon).", "r²SCAN+rVV10 potentials and edges of a bulk crystal in our DFT code (8 atoms): 7 s on 16 vCPUs (AMD EPYC).", "HSE06 band edges of a bulk crystal in our DFT code (8 atoms): 11 s on 16 vCPUs (AMD EPYC).", "r²SCAN+rVV10 relaxation of a slab in our DFT code, 5 runs (48 to 112 atoms): 51 to 459 s each on 16 vCPUs (AMD EPYC, Intel Xeon).", "r²SCAN+rVV10 single point of a slab in our DFT code, 5 runs (48 to 112 atoms): 26 to 314 s each on 16 vCPUs (AMD EPYC)."]}